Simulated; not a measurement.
{"material": "Pa-3 PdSb₂(111) on R-3c FeBO₃(0001)", "family": "metals on semiconductors and insulators", "design": {"substrate": "FeBO3", "film": "PdSb2", "fit": 1}, "method": "One abrupt interface between two stoichiometric slabs in vacuum, at 0 K, with the film strained to the substrate. Indices are on the axes of each space group's standard setting. Each crystal was relaxed beforehand in r²SCAN+rVV10 in VASP. The learned potential PET-MAD ranked its faces and endings, and with D3 chose the arrangement, and but for magnetic metals and some other magnets set the film's thinning and inner displacements and each slab's far face, which DFT holds as they are. r²SCAN+rVV10 in our DFT code (PAW, 480 eV, dipole correction) relaxed up to 6 Å on each side of the interface, and the same atoms of each slab alone, for up to three pairs of endings. The values are those of the pair with the highest work of separation less the cost of its two cuts, which is the potential's less what the bare slabs gain in DFT. That pair's bare film is then compared, by its shape, with a table, made once beforehand, of the substrates that this library's calculations relaxed for the same cut of its face. Here the most like of them lies clearly above the lowest in a cell that tiles this one, of those with no more paired anions. So the film is also started from that lowest slab, strained to fit, and relaxed and run in the same way as the search's. It ends 0.63 J/m² lower, so the work of separation, the film's bare levels and the dipole are that film's. Band edges are those of the unstrained bulk crystals in HSE06, plus any spin–orbit shift, lined up by the atoms' potentials in each slab's middle, and followed to the interface along any field there.", "check_against_measurements": {"summary": "The barriers were compared with published measurements on 249 pairs, whatever face was measured and with a pair's two barriers related by its measured gap, and were 0.45 eV off for electrons and 0.53 for holes (root mean square), with the largest misses on wide gaps. Their differences between two substrates under one metal beat predicting none, though for electrons only narrowly without the gaps of over 5 eV, but those between two metals on one substrate didn't: they were 0.44 eV off against 0.38, though 70% of those measured at 0.2 eV or more had the right sign. The works were compared with those of 62 pairs, mostly from liquid drops on ceramics or glass and then raised by 28% (the median by which the solid metals' calculated surface energies exceed their liquids' measured surface tensions), and were 0.76 J/m² too high on average, most of all on nitrides, SiC and diamond, and their differences were worse than predicting none (1.04 against 0.54 J/m²). The dipole is unchecked. Where two metals' barriers were calculated to differ by 0.65 eV or more, the measured difference was typically a third of that, so a ranking of metals is the calculation's, and may not hold in real contacts. The 25 electron barriers that were calculated at 0.6 eV or less, with 1.5 eV or more for holes, were 0.5 eV too low on average. About a fifth of the library was added after this comparison: most of its magnets, ordered alloys and semimetals, every crystal of over 24 atoms, and those with Pr, Nd or a noble gas. Eleven electron barriers with those metals, seven of them Cr's, were then 0.77 eV off, or 0.43 without Cr on BN, which was 2.2 eV too low. Three more were stopped unfinished.", "properties": {"electron barrier": {"bar": "missed, with an error in a change of substrate of 0.63 eV, against a bar of 0.40 and 1.31 for predicting no change", "least_change_taken_as_resolved": "0.65 eV"}, "hole barrier": {"bar": "missed, with an error in a change of substrate of 0.80 eV, against a bar of 0.40 and 1.71 for predicting no change", "least_change_taken_as_resolved": "0.8 eV"}}, "failed": {"a barrier's change between two metals on one substrate": "an error of 0.44 eV, against a bar of 0.40 and 0.38 for predicting no change", "work of separation": "an error in a change of 1.04 J/m², against a bar of 0.45 and 0.54 for predicting no change"}}, "known_limit": "Against measurements of liquid metals on crystals with a gap, this method's works of separation did worse than predicting no change. They are those of ideal, clean faces, and can be many times the measured ones, above all on diamond, SiC and nitrides. Our DFT code often warns that a k-mesh, which is shifted off Γ, lacks the crystal's symmetry. For 107 bulk crystals with that warning, the HSE06 gaps were within 0.1 eV of VASP's. Its effect on the slabs is untested.", "warnings": ["HSE06 can miss a magnet's gap by over 1 eV. It makes those of iron(III)'s and chromium(III)'s oxides too wide, and those of manganese(II)'s compounds too narrow.", "Nothing tests how far the two crystals would react in time, or whether this interface could be grown. Other faces, endings or oxygen contents can give very different values."], "caution": "Some of these results are doubtful; see the notes after them.", "substrate": {"formula": "FeBO3", "space_group": "R-3c", "lattice_lengths_A": [4.614, 4.614, 14.378], "face": "(0001)", "cells_in_the_ending": 2, "outer_planes_before_relaxing": "BO₃, Fe₂ at 1.2 Å, B₂O₆ at 2.4 Å", "on_the_relaxed_bare_face": "each element's outermost atom lies at a depth of 0.0 Å for B, 0.0 Å for O and 1.1 Å for Fe", "space_group_note": "The group is that without the spins. The cell was relaxed in a magnetic order of lower symmetry.", "hse06_gap_eV": 3.73, "r2scan_rvv10_gap_without_spin_orbit_coupling_eV": 1.78, "spin_orbit_coupling_included": false, "bare_ionisation_energy_eV": 9.03, "bare_electron_affinity_eV": 5.3}, "film": {"formula": "PdSb2", "space_group": "Pa-3", "lattice_lengths_A": [6.495, 6.495, 6.495], "face": "(111)", "cells_in_the_ending": 1, "outer_planes_before_relaxing": "Pd₄, Sb at 0.5 Å, Sb₃ at 1.4 Å, Sb₃ at 2.3 Å", "on_the_relaxed_bare_face": "each element's outermost atom lies at a depth of 0.0 Å for Sb and 1.1 Å for Pd", "note": "The lattice lengths are the unstrained crystal's, and the bare levels the strained film's.", "bare_work_function_eV": 4.59}, "fit": "1 cell of PdSb₂(111) on 4 of FeBO₃(0001), with [01-1] along [1-210], in 73.7 Å² and 208 atoms; the film is strained by +0.5% and +0.5% in the plane and −0.4% along its normal", "values": {"electron_barrier_eV": 0.99, "hole_barrier_eV": 2.75, "work_of_separation_J_per_m2": 0.55, "shortest_distance_across_A": 2.19, "interface_dipole_eV": -1.69}, "standard_errors": {}, "definitions": {"electron_barrier_eV": "The substrate's conduction edge less the Fermi level.", "hole_barrier_eV": "The Fermi level less the substrate's valence edge.", "work_of_separation_J_per_m2": "The energy to part the interface into two relaxed slabs, with the film still strained.", "shortest_distance_across_A": "The shortest distance between an atom of the substrate and one of the film.", "interface_dipole_eV": "How far joining raises the film's levels against the substrate's, from where a common vacuum level puts them."}, "search": ["the learned potential PET-MAD, with D3's dispersion, relaxed 96 placings of 3 pairs of endings, and has a work of separation of 1.20 J/m² for this one, against its own bare slabs", "FeBO₃(0001) is made neutral by a partly filled outer plane, and ends, before relaxing and in 2 cells of its face, in BO₃, Fe₂ at 1.2 Å, B₂O₆ at 2.4 Å", "PdSb₂ ends, before relaxing and in one cell of its face, in Pd₄, Sb at 0.5 Å, Sb₃ at 1.4 Å, Sb₃ at 2.3 Å", "the potential has no spin, and was given Ga in place of Fe"], "other_endings": ["with PdSb₂ ending in Sb, Pd₄ at 0.5 Å, Sb at 0.9 Å, Sb₃ at 1.9 Å, the search's own cells rank 0.13 J/m² behind in the same DFT, and that pair was taken no further", "with PdSb₂ ending in Sb₃, Sb₃ at 0.9 Å, Sb at 1.9 Å, Pd₄ at 2.3 Å, the search's own cells rank 0.51 J/m² behind in the same DFT, and that pair was taken no further"], "bonding": "shortest distance across 2.19 Å (Pd–O, the film's atom first); contacts within 1.17 times their covalent radii and 0.7 Å of both atoms' shortest: Pd–O 8.1 per nm² at 2.19–2.25 Å, Pd–Fe 1.4 per nm² at 2.89 Å", "magnetism": ["bulk FeBO₃ is antiferromagnetic, with 4.1 µB on Fe, which came lowest from 6 collinear starts in VASP's r²SCAN before it was relaxed, by 56 meV for each magnetic atom; longer and non-collinear orders weren't tried, and the real crystal's may differ", "in our DFT code's spheres, which differ from VASP's, its magnetic atoms nearest the interface have 3.4 to 3.8 µB on Fe, against 3.6 µB on Fe at the bare face; inside the slab they have 3.9 µB on Fe", "FeBO₃'s cells are counted as magnetic ones, and its slab's moments needn't cancel", "with spins started as in the bulk, the joined cell has 1.2 µB, and its parts 0.0"], "moments_of_the_structures_atoms_bohr_magnetons": [0.01, 0.23, 0.17, 0.19, 3.54, 3.61, 0.0, 0.04, 0.03, 0.03, 0.0, -0.06, 0.01, -0.04, -3.85, -3.84, -0.0, 0.02, 0.0, 0.01, 0.0, -0.0, -0.01, 0.0, 3.9, 3.89, 0.0, -0.0, -0.0, -0.0, -0.0, -0.0, 0.0, -0.0, -3.92, -3.92, 0.0, 0.0, 0.0, 0.0, 0.0, 0.0, 0.0, 0.0, 3.92, 3.92, -0.0, -0.0, -0.0, -0.0, 0.0, -0.0, -0.0, -0.0, -3.91, -3.91, -0.0, 0.01, 0.0, 0.01, 0.0, -0.0, -0.0, -0.01, 3.87, 3.83, -0.0, -0.04, -0.0, -0.0, -0.0, -0.01, -0.01, -0.01, -3.77, -3.44, -0.08, -0.11, -0.01, -0.1, 0.01, 0.23, 0.17, 0.19, 3.54, 3.61, 0.0, 0.04, 0.03, 0.03, 0.0, -0.06, 0.01, -0.04, -3.85, -3.84, -0.0, 0.02, 0.0, 0.01, 0.0, -0.0, -0.01, 0.0, 3.9, 3.89, 0.0, -0.0, -0.0, -0.0, -0.0, -0.0, 0.0, -0.0, -3.92, -3.92, 0.0, 0.0, 0.0, 0.0, 0.0, 0.0, 0.0, 0.0, 3.92, 3.92, -0.0, -0.0, -0.0, -0.0, 0.0, -0.0, -0.0, -0.0, -3.91, -3.91, -0.0, 0.01, 0.0, 0.01, 0.0, -0.0, -0.0, -0.0, 3.88, 3.84, -0.0, -0.04, 0.0, 0.0, -0.0, -0.0, -0.01, -0.02, -3.75, -3.37, -0.08, -0.11, -0.01, -0.1, -0.0, 0.0, 0.0, 0.0, -0.0, 0.0, -0.0, -0.0, 0.0, 0.0, -0.0, 0.0, 0.0, 0.0, 0.0, -0.0, 0.0, -0.0, 0.0, 0.0, 0.0, 0.0, 0.0, -0.0, -0.0, 0.0, 0.0, 0.0, -0.0, -0.0, -0.0, 0.0, -0.0, -0.0, -0.0, 0.0, -0.0, 0.0, 0.0, 0.01, -0.0, 0.01, 0.0, 0.0, -0.02, -0.01, -0.06, -0.02], "structure": {"cell_A": [[-9.228, 0.0, 0.0], [4.614, -7.992, 0.0], [0.0, 0.0, 50.4]], "symbols": "B O O O Fe Fe B O O O B O O O Fe Fe B O O O B O O O Fe Fe B O O O B O O O Fe Fe B O O O B O O O Fe Fe B O O O B O O O Fe Fe B O O O B O O O Fe Fe B O O O B O O O Fe Fe O O B O B O O O Fe Fe B O O O B O O O Fe Fe B O O O B O O O Fe Fe B O O O B O O O Fe Fe B O O O B O O O Fe Fe B O O O B O O O Fe Fe B O O O B O O O Fe Fe B O O O B O O O Fe Fe O O B O Sb Sb Sb Sb Sb Sb Sb Sb Pd Pd Pd Pd Sb Sb Sb Sb Sb Sb Sb Sb Pd Pd Pd Pd Sb Sb Sb Sb Sb Sb Sb Sb Pd Pd Pd Pd Sb Sb Sb Sb Sb Sb Sb Sb Pd Pd Pd Pd", "substrate_atoms": 160, "positions_from_the_learned_potential_A": [[-0.07, -0.12, 7.68], [0.84, -4.33, 7.68], [-4.1, -6.88, 7.7], [-6.21, -5.22, 7.75], [0.12, -5.19, 9.05], [-4.76, -5.55, 8.77], [-2.34, -6.63, 9.8], [-0.79, -3.8, 9.96], [-3.24, -2.63, 9.67], [-0.66, -1.46, 10.15], [-0.02, -2.66, 10.08], [-5.26, -3.83, 10.02], [1.34, -2.73, 10.11], [-3.02, -5.42, 9.8], [-2.37, -4.02, 11.1], [-4.54, -7.97, 11.21], [-4.6, -5.32, 12.34], [0.68, -4.14, 12.35], [-5.97, -5.31, 12.37], [-1.65, -2.55, 12.32], [-0.01, -5.33, 12.33], [-3.91, -4.12, 12.3], [-1.4, -5.35, 12.25], [-3.9, -6.5, 12.33], [0.0, -2.66, 13.49], [-2.31, -6.66, 13.49], [-2.31, -4.0, 14.69], [-0.69, -1.19, 14.69], [-0.93, -4.0, 14.69], [-5.3, -6.8, 14.69], [-4.61, -7.99, 14.69], [-3.0, -5.19, 14.69], [-5.54, -4.0, 14.69], [-3.0, -2.8, 14.69], [0.0, -5.33, 15.89], [-4.61, -5.33, 15.89], [-2.31, -6.66, 17.08], [0.69, -1.47, 17.08], [-3.69, -6.66, 17.08], [0.69, -3.86, 17.08], [0.0, -2.66, 17.08], [-1.62, -5.47, 17.08], [-1.38, -2.66, 17.08], [-3.92, -3.86, 17.08], [-4.61, -7.99, 18.28], [-2.31, -4.0, 18.28], [0.0, -5.33, 19.48], [-5.3, -6.52, 19.48], [-0.93, -1.33, 19.48], [-5.3, -4.13, 19.48], [-4.61, -5.33, 19.48], [-3.0, -2.53, 19.48], [-3.24, -5.33, 19.48], [-0.69, -4.13, 19.48], [0.0, -2.66, 20.68], [-2.31, -6.66, 20.68], [-2.3, -4.0, 21.87], [-3.94, -6.8, 21.85], [-3.68, -3.98, 21.88], [2.98, -5.2, 21.86], [4.59, -7.99, 21.84], [-1.6, -2.81, 21.92], [0.92, -3.98, 21.87], [-1.62, -5.19, 21.9], [-4.64, -5.34, 22.95], [0.01, -5.27, 23.01], [-0.02, -2.63, 24.29], [-5.25, -3.87, 24.11], [1.35, -2.63, 24.17], [-3.04, -5.44, 24.22], [-2.31, -6.59, 24.17], [-0.68, -3.84, 24.35], [-3.22, -2.59, 24.33], [-0.74, -1.44, 24.3], [-6.82, -3.93, 25.2], [-2.38, -4.0, 25.4], [-4.0, -4.24, 26.56], [-4.26, -6.62, 26.53], [-4.8, -5.36, 26.52], [-6.18, -5.24, 26.43], [2.24, -4.11, 7.68], [-1.47, -0.33, 7.68], [-6.41, -2.88, 7.7], [-8.52, -1.22, 7.75], [-2.19, -1.2, 9.05], [-7.07, -1.56, 8.77], [-4.64, -2.64, 9.8], [1.52, -7.79, 9.96], [-0.93, -6.63, 9.67], [1.64, -5.45, 10.15], [2.29, -6.65, 10.08], [-2.95, -7.83, 10.02], [3.65, -6.72, 10.11], [-5.32, -1.42, 9.8], [-4.68, -0.03, 11.1], [-6.85, -3.97, 11.21], [-6.91, -1.32, 12.34], [-1.63, -0.14, 12.35], [-8.28, -1.32, 12.37], [0.66, -6.54, 12.32], [-2.32, -1.34, 12.33], [-6.22, -0.13, 12.3], [-3.71, -1.36, 12.25], [-6.21, -2.51, 12.33], [2.31, -6.66, 13.49], [-4.61, -2.66, 13.49], [0.0, -7.99, 14.69], [1.62, -5.19, 14.69], [1.38, -7.99, 14.69], [-7.61, -2.8, 14.69], [-6.92, -4.0, 14.69], [-5.3, -1.19, 14.69], [-3.24, -7.99, 14.69], [-0.69, -6.8, 14.69], [-2.31, -1.33, 15.89], [-6.92, -1.33, 15.89], [-4.61, -2.66, 17.08], [3.0, -5.47, 17.08], [-5.99, -2.66, 17.08], [3.0, -7.85, 17.08], [2.31, -6.66, 17.08], [-3.92, -1.47, 17.08], [0.93, -6.66, 17.08], [-1.62, -7.85, 17.08], [-6.92, -4.0, 18.28], [0.0, -7.99, 18.28], [-2.31, -1.33, 19.48], [-7.61, -2.53, 19.48], [1.38, -5.33, 19.48], [-7.61, -0.14, 19.48], [-6.92, -1.33, 19.48], [-0.69, -6.52, 19.48], [-5.54, -1.33, 19.48], [-3.0, -0.14, 19.48], [2.31, -6.66, 20.68], [-4.61, -2.66, 20.68], [0.02, -7.98, 21.86], [-6.24, -2.81, 21.83], [-1.36, -7.98, 21.86], [0.66, -1.19, 21.86], [2.3, -4.0, 21.82], [0.72, -6.79, 21.94], [-1.4, -0.0, 21.89], [-3.9, -1.19, 21.91], [-6.94, -1.35, 22.9], [-2.27, -1.35, 23.02], [2.26, -6.62, 24.35], [-2.92, -7.82, 24.1], [3.62, -6.66, 24.17], [-5.33, -1.53, 24.09], [-4.58, -2.68, 24.17], [1.6, -7.83, 24.55], [-0.93, -6.53, 24.25], [1.55, -5.43, 24.27], [-4.48, -7.93, 25.2], [-4.8, -0.03, 25.07], [-5.99, -0.31, 26.43], [-6.5, -2.65, 26.55], [-6.95, -1.37, 26.48], [-8.29, -1.13, 26.46], [-0.21, -5.39, 42.72], [1.18, -7.81, 41.66], [1.2, -2.99, 41.65], [-3.01, -5.37, 41.65], [-1.33, -2.04, 40.64], [-7.17, -0.05, 40.64], [3.25, -6.1, 40.63], [-0.22, -5.39, 39.85], [-0.21, -0.06, 39.19], [2.08, -4.06, 39.32], [-2.51, -4.07, 39.31], [-4.82, -0.05, 39.32], [-4.83, -2.73, 38.9], [-3.66, -6.03, 37.9], [-2.54, -0.07, 37.9], [0.96, -2.08, 37.9], [-1.35, -7.4, 36.97], [2.09, -5.38, 36.97], [-1.38, -3.4, 36.96], [-4.83, -2.73, 36.02], [-0.21, -5.39, 35.58], [-2.52, -1.39, 35.58], [-7.13, -1.4, 35.58], [-4.83, -5.39, 35.58], [-0.21, -0.06, 35.14], [0.94, -3.39, 34.19], [-2.53, -5.4, 34.19], [0.95, -7.39, 34.19], [-5.97, -4.74, 33.23], [-2.52, -2.72, 33.24], [-5.99, -0.73, 33.23], [-0.22, -0.09, 32.31], [-4.81, -2.75, 31.84], [-2.53, -6.7, 31.87], [2.08, -6.74, 31.87], [-0.22, -2.74, 31.81], [-0.23, -5.37, 31.28], [-3.64, -0.76, 30.44], [-7.12, -2.82, 30.46], [-3.56, -4.65, 30.35], [-1.28, -2.07, 29.36], [-7.18, -0.08, 29.64], [3.34, -6.18, 29.64], [-0.09, -5.35, 28.4], [-0.15, -0.05, 28.24], [2.31, -4.22, 28.3], [-2.27, -4.02, 27.92], [-4.93, -0.0, 28.39]], "relaxed_positions_A": [[-0.07, -0.12, 7.68], [0.84, -4.33, 7.68], [-4.1, -6.88, 7.7], [-6.21, -5.22, 7.75], [0.12, -5.19, 9.05], [-4.76, -5.55, 8.77], [-2.34, -6.63, 9.8], [-0.79, -3.8, 9.96], [-3.24, -2.63, 9.67], [-0.66, -1.46, 10.15], [-0.02, -2.66, 10.08], [-5.26, -3.83, 10.02], [1.34, -2.73, 10.11], [-3.02, -5.42, 9.8], [-2.37, -4.02, 11.1], [-4.54, -7.97, 11.21], [-4.6, -5.32, 12.34], [0.68, -4.14, 12.35], [-5.97, -5.31, 12.37], [-1.65, -2.55, 12.32], [-0.01, -5.33, 12.33], [-3.91, -4.12, 12.3], [-1.4, -5.35, 12.25], [-3.9, -6.5, 12.33], [0.0, -2.66, 13.49], [-2.31, -6.66, 13.49], [-2.31, -4.0, 14.69], [-0.69, -1.19, 14.69], [-0.93, -4.0, 14.69], [-5.3, -6.8, 14.69], [-4.61, -7.99, 14.69], [-3.0, -5.19, 14.69], [-5.54, -4.0, 14.69], [-3.0, -2.8, 14.69], [0.0, -5.33, 15.89], [-4.61, -5.33, 15.89], [-2.31, -6.66, 17.08], [0.69, -1.47, 17.08], [-3.69, -6.66, 17.08], [0.69, -3.86, 17.08], [0.0, -2.66, 17.08], [-1.62, -5.47, 17.08], [-1.38, -2.66, 17.08], [-3.92, -3.86, 17.08], [-4.61, -7.99, 18.28], [-2.31, -4.0, 18.28], [0.0, -5.33, 19.48], [-5.3, -6.52, 19.48], [-0.93, -1.33, 19.48], [-5.3, -4.13, 19.48], [-4.61, -5.33, 19.48], [-3.0, -2.53, 19.48], [-3.24, -5.33, 19.48], [-0.69, -4.13, 19.48], [0.0, -2.66, 20.68], [-2.31, -6.66, 20.68], [-2.3, -3.99, 21.9], [-3.94, -6.81, 21.85], [-3.68, -3.98, 21.89], [2.98, -5.19, 21.88], [4.6, -8.0, 21.86], [-1.6, -2.81, 21.94], [0.92, -3.99, 21.9], [-1.62, -5.19, 21.91], [-4.62, -5.36, 23.02], [0.01, -5.3, 23.12], [-0.01, -2.65, 24.41], [-5.23, -3.88, 24.23], [1.36, -2.64, 24.29], [-3.05, -5.5, 24.25], [-2.29, -6.64, 24.26], [-0.67, -3.85, 24.53], [-3.24, -2.56, 24.39], [-0.72, -1.46, 24.38], [-6.8, -3.96, 25.34], [-2.4, -4.02, 25.37], [-3.74, -4.3, 26.71], [-4.15, -6.63, 26.7], [-4.63, -5.36, 26.68], [-6.0, -5.18, 26.64], [2.24, -4.11, 7.68], [-1.47, -0.33, 7.68], [-6.41, -2.88, 7.7], [-8.52, -1.22, 7.75], [-2.19, -1.2, 9.05], [-7.07, -1.56, 8.77], [-4.64, -2.64, 9.8], [1.52, -7.79, 9.96], [-0.93, -6.63, 9.67], [1.64, -5.45, 10.15], [2.29, -6.65, 10.08], [-2.95, -7.83, 10.02], [3.65, -6.72, 10.11], [-5.32, -1.42, 9.8], [-4.68, -0.03, 11.1], [-6.85, -3.97, 11.21], [-6.91, -1.32, 12.34], [-1.63, -0.14, 12.35], [-8.28, -1.32, 12.37], [0.66, -6.54, 12.32], [-2.32, -1.34, 12.33], [-6.22, -0.13, 12.3], [-3.71, -1.36, 12.25], [-6.21, -2.51, 12.33], [2.31, -6.66, 13.49], [-4.61, -2.66, 13.49], [0.0, -7.99, 14.69], [1.62, -5.19, 14.69], [1.38, -7.99, 14.69], [-7.61, -2.8, 14.69], [-6.92, -4.0, 14.69], [-5.3, -1.19, 14.69], [-3.24, -7.99, 14.69], [-0.69, -6.8, 14.69], [-2.31, -1.33, 15.89], [-6.92, -1.33, 15.89], [-4.61, -2.66, 17.08], [3.0, -5.47, 17.08], [-5.99, -2.66, 17.08], [3.0, -7.85, 17.08], [2.31, -6.66, 17.08], [-3.92, -1.47, 17.08], [0.93, -6.66, 17.08], [-1.62, -7.85, 17.08], [-6.92, -4.0, 18.28], [0.0, -7.99, 18.28], [-2.31, -1.33, 19.48], [-7.61, -2.53, 19.48], [1.38, -5.33, 19.48], [-7.61, -0.14, 19.48], [-6.92, -1.33, 19.48], [-0.69, -6.52, 19.48], [-5.54, -1.33, 19.48], [-3.0, -0.14, 19.48], [2.31, -6.66, 20.68], [-4.61, -2.66, 20.68], [0.02, -7.99, 21.9], [-6.24, -2.82, 21.85], [-1.36, -7.98, 21.88], [0.67, -1.2, 21.87], [2.29, -4.0, 21.87], [0.71, -6.8, 21.94], [-1.39, 0.0, 21.89], [-3.92, -1.19, 21.9], [-6.93, -1.36, 23.01], [-2.3, -1.3, 23.12], [2.29, -6.65, 24.41], [-2.92, -7.86, 24.2], [3.66, -6.65, 24.28], [-5.36, -1.53, 24.22], [-4.6, -2.65, 24.26], [1.63, -7.85, 24.52], [-0.94, -6.55, 24.37], [1.59, -5.46, 24.4], [-4.48, -7.95, 25.33], [-4.72, -0.04, 25.35], [-6.09, -0.37, 26.63], [-6.58, -2.69, 26.8], [-7.02, -1.4, 26.7], [-8.37, -1.18, 26.66], [-0.15, -5.41, 42.89], [1.24, -7.84, 41.82], [1.26, -3.01, 41.82], [-2.95, -5.4, 41.82], [-1.26, -2.06, 40.81], [-7.11, -0.07, 40.81], [3.32, -6.12, 40.8], [-0.15, -5.42, 40.01], [-0.15, -0.09, 39.36], [2.14, -4.09, 39.48], [-2.45, -4.09, 39.48], [-4.76, -0.08, 39.49], [-4.76, -2.75, 39.07], [-3.59, -6.06, 38.06], [-2.48, -0.09, 38.06], [1.02, -2.11, 38.06], [-1.29, -7.43, 37.13], [2.16, -5.4, 37.13], [-1.32, -3.42, 37.13], [-4.77, -2.75, 36.19], [-0.15, -5.42, 35.74], [-2.46, -1.42, 35.74], [-7.07, -1.42, 35.74], [-4.76, -5.42, 35.74], [-0.15, -0.09, 35.3], [1.0, -3.41, 34.35], [-2.46, -5.43, 34.36], [1.01, -7.41, 34.35], [-5.91, -4.76, 33.4], [-2.45, -2.75, 33.4], [-5.93, -0.75, 33.39], [-0.15, -0.1, 32.48], [-4.76, -2.76, 31.97], [-2.46, -6.74, 32.04], [2.15, -6.76, 32.03], [-0.15, -2.75, 31.99], [-0.16, -5.41, 31.46], [-3.59, -0.75, 30.53], [-7.09, -2.77, 30.59], [-3.54, -4.69, 30.53], [-1.18, -2.04, 29.58], [-7.1, -0.02, 29.75], [3.34, -6.19, 29.77], [-0.01, -5.37, 28.6], [-0.12, -0.02, 28.33], [2.38, -4.19, 28.42], [-2.22, -4.01, 28.25], [-4.87, -0.03, 28.41]], "largest_force_eV_per_A": 0.065}, "notes_on_the_results": {"warnings": ["Alone, the slab of FeBO₃ has states deep in its gap, as a face that isn't fully reconstructed does. Its bare levels, the dipole and the work may therefore be far from a real surface's, and so may the line-up where the crystals hardly bond.", "Alone, the slab of PdSb₂ has rearranged, moving an atom of Pd by 3.2 Å. Its bare levels are that slab's, and the work is measured against it.", "The joined cell is the search's own, and wasn't started again from the lower bare film, so it may not be the lowest. A lower one would have a higher work, and could have another line-up and dipole.", "The comparison with measurements had each search's own bare slabs and joined cell, so it doesn't test a work that is found this way."]}, "run_times": ["structure search with the learned potential PET-MAD and D3 (208 atoms): 1,035 s on 16 vCPUs (AMD EPYC).", "r²SCAN+rVV10 potentials and edges of a bulk crystal in our DFT code (10 atoms): 12 s on 16 vCPUs (AMD EPYC).", "HSE06 band edges of a bulk crystal in our DFT code (10 atoms): 19 s on 16 vCPUs (AMD EPYC).", "r²SCAN+rVV10 relaxation of a slab in our DFT code, 9 runs (48 to 208 atoms): 33 to 4,562 s each on 16 vCPUs (AMD EPYC, Intel Xeon).", "r²SCAN+rVV10 single point of a slab in our DFT code, 4 runs (160 to 208 atoms): 134 to 866 s each on 60 vCPUs (AMD EPYC, Intel Xeon).", "r²SCAN+rVV10 single point of a slab in our DFT code, 3 runs (48 atoms): 55 to 67 s each on 16 vCPUs (AMD EPYC, Intel Xeon).", "r²SCAN+rVV10 relaxation of the film that starts from the table's slab in our DFT code (48 atoms): 129 s on 16 vCPUs (Intel Xeon).", "r²SCAN+rVV10 single point of the film that starts from the table's slab in our DFT code (48 atoms): 135 s on 16 vCPUs (Intel Xeon).", "HSE06 band edges of FeBO₃, at listed points and over the zone, in our DFT code (10 atoms): 21 s on 16 vCPUs (AMD EPYC)."]}